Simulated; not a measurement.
{"series": "Wet etching by H₃O⁺ (hydrolysis), with 1 further water molecule: Si(OH)₃ bound to a bridging C", "what_changes": "the group that leaves", "about": "These values are gathered from the members' own records, and the series may have further members that aren't given here. A pair of members is compared in the methods that have both. The methods disagree on it if two put it in opposite orders, each by more than any stated margin, and it's otherwise too close to tell if one is within that margin. Signs are counted likewise. A percentage is null where the mean size is within the margin. Agreement between methods doesn't show that they're right.", "quantities": [{"quantity": "the free-energy barrier at 25 °C, in kJ/mol, as the largest rise from the separate reactants, their complex or an intermediate", "methods_and_checks": ["Each cluster is a free molecule, whose name gives the bond that breaks after a dash, or as atoms 1 and 2 of its SMILES, and one step's rate isn't a film's etch rate. The functionals' values are def2-TZVPD single points by PySCF 2.15.1, in SMD water unless another continuum is named, on B3LYP-D4's structures, which a learned potential proposed, and with B3LYP-D4's vibrations. Any CCSD(T) is Psi4 1.11's DLPNO, with MP2's correction to the basis limit and ωB97M-V's solvation. The separate reactants are the cluster alone, and the etchant with its waters, each at 1 mol/L but for water, which is pure. Every method's barrier is along the path whose top is the lowest found by ωB97M-V, though it may start from a minimum beside that path, and every method's highest free energy is on that same path, which needn't be the lowest by the other methods. These calculations missed their check against measurements. ωB97M-V's barriers are 13 kJ/mol (17%) off on average for molecules in water, and order 49 of 53 clearly different pairs rightly, but its differences are about as far off as the measured ones are large. Against films' etch rates it's 27 kJ/mol (30%) off for Si, Ge and their compounds, and 44 (54%) too low for metals' oxides. It orders only 24 of 35 clear pairs of films rightly, and wrongly makes nitride faster than silica in dilute HF, and Ge slower than Si in H₂O₂.", "The continuum alone hydrates a small ion too weakly, so with few waters the separate reactants lie too high, by tens of kJ/mol where there are none, and the levels above them are too low. The barrier can still be much higher, with so little water to carry a proton or hydrate the group that leaves.", "Water's own path also runs in such a bath, so a barrier above water's doesn't mean that this etchant slows the step."], "agreement": {"margin": 4.0, "all methods": {"on_each_pair's_order": {"agree": 1, "disagree": 0}}, "PBE0-D3(BJ) against ωB97M-V": {"on_each_pair's_order": {"agree": 1, "disagree": 0}, "mean_difference": -7.1, "mean_absolute_difference_as_percent_of_the_mean_size": 4.6}, "r²SCAN-D4 against ωB97M-V": {"on_each_pair's_order": {"agree": 1, "disagree": 0}, "mean_difference": -12.4, "mean_absolute_difference_as_percent_of_the_mean_size": 7.9}, "LC-ωPBE-D3(BJ) against ωB97M-V": {"on_each_pair's_order": {"agree": 1, "disagree": 0}, "mean_difference": 1.2, "mean_absolute_difference_as_percent_of_the_mean_size": 0.9}, "CCSD(T) against ωB97M-V": {"on_each_pair's_order": {"agree": 1, "disagree": 0}, "mean_difference": 4.9, "mean_absolute_difference_as_percent_of_the_mean_size": 3.1}, "ωB97M-V in C-PCM against ωB97M-V": {"on_each_pair's_order": {"agree": 1, "disagree": 0}, "mean_difference": -8.65, "mean_absolute_difference_as_percent_of_the_mean_size": 5.6}}}, {"quantity": "the path's highest free energy above the separate reactants at 25 °C, in kJ/mol", "methods_and_checks": ["Each cluster is a free molecule, whose name gives the bond that breaks after a dash, or as atoms 1 and 2 of its SMILES, and one step's rate isn't a film's etch rate. The functionals' values are def2-TZVPD single points by PySCF 2.15.1, in SMD water unless another continuum is named, on B3LYP-D4's structures, which a learned potential proposed, and with B3LYP-D4's vibrations. Any CCSD(T) is Psi4 1.11's DLPNO, with MP2's correction to the basis limit and ωB97M-V's solvation. The separate reactants are the cluster alone, and the etchant with its waters, each at 1 mol/L but for water, which is pure. Every method's barrier is along the path whose top is the lowest found by ωB97M-V, though it may start from a minimum beside that path, and every method's highest free energy is on that same path, which needn't be the lowest by the other methods. These calculations missed their check against measurements. ωB97M-V's barriers are 13 kJ/mol (17%) off on average for molecules in water, and order 49 of 53 clearly different pairs rightly, but its differences are about as far off as the measured ones are large. Against films' etch rates it's 27 kJ/mol (30%) off for Si, Ge and their compounds, and 44 (54%) too low for metals' oxides. It orders only 24 of 35 clear pairs of films rightly, and wrongly makes nitride faster than silica in dilute HF, and Ge slower than Si in H₂O₂.", "The continuum alone hydrates a small ion too weakly, so with few waters the separate reactants lie too high, by tens of kJ/mol where there are none, and the levels above them are too low. The barrier can still be much higher, with so little water to carry a proton or hydrate the group that leaves.", "Water's own path also runs in such a bath, so a barrier above water's doesn't mean that this etchant slows the step."], "agreement": {"margin": 4.0, "all methods": {"on_each_pair's_order": {"agree": 1, "disagree": 0}}, "PBE0-D3(BJ) against ωB97M-V": {"on_each_pair's_order": {"agree": 1, "disagree": 0}, "mean_difference": -7.1, "mean_absolute_difference_as_percent_of_the_mean_size": 4.6}, "r²SCAN-D4 against ωB97M-V": {"on_each_pair's_order": {"agree": 1, "disagree": 0}, "mean_difference": -12.4, "mean_absolute_difference_as_percent_of_the_mean_size": 7.9}, "LC-ωPBE-D3(BJ) against ωB97M-V": {"on_each_pair's_order": {"agree": 1, "disagree": 0}, "mean_difference": 1.2, "mean_absolute_difference_as_percent_of_the_mean_size": 0.9}, "CCSD(T) against ωB97M-V": {"on_each_pair's_order": {"agree": 1, "disagree": 0}, "mean_difference": 4.9, "mean_absolute_difference_as_percent_of_the_mean_size": 3.1}, "ωB97M-V in C-PCM against ωB97M-V": {"on_each_pair's_order": {"agree": 1, "disagree": 0}, "mean_difference": -8.65, "mean_absolute_difference_as_percent_of_the_mean_size": 5.6}}}]}